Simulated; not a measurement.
{"subject": "Segregation of Nb to the Σ13 (431)[-111] symmetric tilt boundary of Mo (bcc)", "series": ["Guests at the Σ13 (431)[-111] symmetric tilt boundary of Mo (bcc), in which the guest changes", "Nb at the grain boundaries of Mo (bcc), in which the boundary changes", "Nb at the Σ13 (431)[-111] symmetric tilt boundary of bcc metals, in which the host changes"], "method": "Plane-wave PAW r²SCAN, at a cutoff of 450 eV, with no spin–orbit coupling, zero-point energy or entropy. The periodic cell has 160 sites and one guest for every 1.01 nm² of the boundary, 10.3 Å from its images. Its size is fixed, and its second boundary, whose atoms are held, is 12.6 Å away. The learned potential PET-MAD proposed forms at the boundary from 21 starts. r²SCAN relaxed 6 of those forms, mostly the likeliest to be lowest. The perfect crystal, in a cell of 128 sites, was searched likewise. The starts had the guest both on sites and in holes, and an atom that it replaces goes to the perfect crystal. A guest beside a vacancy wasn't tried, and a large one may lie lower there. Relaxations ran to 0.015 eV/Å, looser than the program's default, on 4 k-points with a Gaussian smearing of 0.25 eV. Each energy is a single point on 24 k-points, at a smearing of 0.15 eV, with a search for lower electronic states, extrapolated to no smearing. In those the program solves a few k-points and interpolates to the rest, which isn't its default, and the search's trials take a coarser mesh. The other cells' meshes are about as dense. The other methods are such single points on r²SCAN's lowest structures, scaled to their own volume of Mo: PBEsol (300 eV, lengths × 0.9932) and RPBE (300 eV, lengths × 1.008). Neighbours are an element's atoms up to 1.25 times as far as its nearest. A segregation energy is a form's energy less that of the guest's lowest form in the perfect crystal, so a negative one means that the boundary binds it. Whether the guest would dissolve or precipitate isn't tested.", "known_errors": "In our tests on 14 cases in metals, twice the area moved the lowest segregation energy by 0.04 eV on average (6% of the mean size, and at most 0.20 eV), and the change in the work of separation by 0.05 eV on average (5% of the mean size, and at most 0.39 eV). Harder searches on other potentials found a form over 0.05 eV lower, in the bulk or at the boundary, in none of 40 random cases, and on the faces in 1 of 40.", "lab_check": "This sort missed its lab check, of segregation energies in metals. Differences between guests' enthalpies in one metal were off by 0.43 eV, or 139% of their measured size. The median of three of our higher-energy boundaries stood for a polycrystal. Ours is the lowest site's energy at 0 K, while a measurement is made hot, and averages over many sites.", "clean_boundary": {"method": "r²SCAN", "crystal": "bcc", "sigma": 13, "disorientation_deg": 27.8, "energy_J_m2": 1.931, "excess_volume_A": 0.25, "work_of_separation_J_m2": 4.53, "roomiest_hole_radius_A": 2.06, "roomiest_hole_radius_in_the_bulk_A": 1.76, "repeat_in_coincidence_cells": 1, "found_by": "A search of 2,399 trials on interatomic potentials, ranked by the learned PET-MAD, varied the grains' slide, the boundary's number of atoms and its repeat, at the crystal's composition. r²SCAN relaxed the lowest candidates, and this is the lowest of those that ended soundly, or the simplest that ties with it."}, "in_the_perfect_crystal": [{"form": "in place of Mo", "r²SCAN": {"site_without_the_guest": {"neighbours": "14 Mo at a mean 2.91 Å", "Voronoi_volume_A3": 15.6}, "guest_to_neighbours_A": {"Mo": [2.75, 2.75, 2.75, 2.75, 2.75, 2.75, 2.75, 2.75, 3.16, 3.16, 3.16, 3.16, 3.16, 3.16]}, "guest_Voronoi_volume_A3": 15.9, "largest_move_of_the_host_A": 0.02, "guest_Bader_charge_e": 0.69}}], "at_the_boundary": [{"form": "in place of Mo, 0.9 Å from the plane (the roomiest site)", "such_places_per_nm2": 7.9, "r²SCAN": {"site_without_the_guest": {"neighbours": "12 Mo at a mean 2.95 Å", "Voronoi_volume_A3": 17.7}, "guest_to_neighbours_A": {"Mo": [2.71, 2.75, 2.78, 2.88, 2.9, 2.92, 2.96, 2.97, 3.19, 3.2, 3.26, 3.29]}, "guest_Voronoi_volume_A3": 18.2, "largest_move_of_the_host_A": 0.07, "guest_Bader_charge_e": 0.78, "segregation_energy_eV": -0.3}}, {"form": "in place of Mo, 3.5 Å from the plane", "such_places_per_nm2": 7.9, "r²SCAN": {"site_without_the_guest": {"neighbours": "14 Mo at a mean 2.92 Å", "Voronoi_volume_A3": 15.9}, "guest_to_neighbours_A": {"Mo": [2.68, 2.75, 2.75, 2.77, 2.77, 2.79, 2.79, 2.86, 3.1, 3.14, 3.17, 3.17, 3.2, 3.23]}, "guest_Voronoi_volume_A3": 16.2, "largest_move_of_the_host_A": 0.05, "guest_Bader_charge_e": 0.69, "segregation_energy_eV": 0.05}}, {"form": "in place of Mo, 1.7 Å from the plane", "such_places_per_nm2": 7.9, "r²SCAN": {"site_without_the_guest": {"neighbours": "9 Mo at a mean 2.78 Å", "Voronoi_volume_A3": 16.4}, "guest_to_neighbours_A": {"Mo": [2.51, 2.69, 2.73, 2.75, 2.75, 2.8, 2.88, 3.02, 3.12, 3.13]}, "guest_Voronoi_volume_A3": 16.8, "largest_move_of_the_host_A": 0.06, "guest_Bader_charge_e": 0.64, "segregation_energy_eV": 0.09}}, {"form": "in place of Mo, 2.9 Å from the plane", "such_places_per_nm2": 7.9, "r²SCAN": {"site_without_the_guest": {"neighbours": "14 Mo at a mean 2.90 Å", "Voronoi_volume_A3": 15.5}, "guest_to_neighbours_A": {"Mo": [2.69, 2.7, 2.72, 2.75, 2.75, 2.75, 2.79, 2.82, 3.02, 3.12, 3.14, 3.18, 3.19, 3.2]}, "guest_Voronoi_volume_A3": 15.8, "largest_move_of_the_host_A": 0.04, "guest_Bader_charge_e": 0.68, "segregation_energy_eV": 0.09}}, {"form": "in place of Mo, 2.3 Å from the plane", "such_places_per_nm2": 7.9, "r²SCAN": {"site_without_the_guest": {"neighbours": "11 Mo at a mean 2.84 Å", "Voronoi_volume_A3": 16.2}, "guest_to_neighbours_A": {"Mo": [2.57, 2.72, 2.73, 2.74, 2.75, 2.78, 2.8, 3.02, 3.09, 3.16, 3.17, 3.2]}, "guest_Voronoi_volume_A3": 16.6, "largest_move_of_the_host_A": 0.07, "guest_Bader_charge_e": 0.65, "segregation_energy_eV": 0.13}}, {"form": "in place of Mo, 0.6 Å from the plane (the tightest site)", "such_places_per_nm2": 7.9, "r²SCAN": {"site_without_the_guest": {"neighbours": "10 Mo at a mean 2.78 Å", "Voronoi_volume_A3": 15.5}, "guest_to_neighbours_A": {"Mo": [2.52, 2.58, 2.71, 2.73, 2.75, 2.75, 2.9, 3.0, 3.03, 3.11]}, "guest_Voronoi_volume_A3": 16.0, "largest_move_of_the_host_A": 0.09, "guest_Bader_charge_e": 0.44, "segregation_energy_eV": 0.4}}], "lowest_form": {"segregation_energy_eV": {"r²SCAN": -0.3, "PBEsol": -0.28, "RPBE": -0.26}, "agreement": "The methods agree on the sign. In r²SCAN, PBEsol and RPBE the boundary binds the guest. They span 0.04 eV, or 13% of the largest."}, "cohesion": {"method": "The cell is parted at the weakest cut that was found for the clean boundary (others may be as weak) by 13 Å of vacuum, with a dipole correction, and relaxed. The change in the work of separation is the guest's energy on the faces less that in its lowest form at the boundary (Rice and Wang's measure), so a positive one strengthens it and a negative one embrittles it. This is ideal brittle parting, with no plasticity, and it matters only as far as the guest gathers there. r²SCAN relaxed 4 of the potential's forms on the faces.", "lab_check": "This sort passed its lab check, of the sign of a guest's effect on cohesion in metals. Most of those measurements are loose, and the size of the change is unchecked.", "with_the_guest_in_its_lowest_form_on_or_just_under_either_face": {"form": "in place of Mo, 0.4 Å beneath the outermost plane of a face, though open to the vacuum", "r²SCAN": {"site_without_the_guest": {"neighbours": "10 Mo at a mean 2.85 Å"}, "guest_to_neighbours_A": {"Mo": [2.68, 2.72, 2.76, 2.76, 2.76, 2.79, 3.11, 3.13, 3.13, 3.16]}, "largest_move_of_the_host_A": 0.07, "guest_Bader_charge_e": 0.53, "change_in_work_function_eV": -0.01, "segregation_energy_eV": -0.18}, "change_in_work_of_separation_eV_per_guest": {"r²SCAN": 0.12, "PBEsol": 0.1, "RPBE": 0.13}, "at_this_coverage": {"r²SCAN": {"J_m2": 0.02, "percent_of_the_clean_work": 0.4}}, "agreement": "The methods agree on the sign. In r²SCAN, PBEsol and RPBE it raises the work of separation of the boundary. They span 0.03 eV, or 23% of the largest."}, "with_the_guest_left_where_that_cut_finds_it": "the same form"}, "structure": {"about": "The lowest form at the boundary, relaxed in r²SCAN, in Å, from the guest outwards. The boundary is normal to z.", "cell": [[10.915, 0.0, 0.0], [-4.548, 9.276, 0.0], [0.0, 0.0, 25.211]], "atoms": "Nb 0.00 0.00 0.00; Mo -0.81 2.58 0.17; Mo 2.75 -0.01 -0.09; Mo -2.77 -0.02 -0.09; Mo 0.92 1.68 -2.15; Mo -1.28 -2.18 1.43; Mo 0.78 -2.65 -0.94; Mo -0.96 -0.79 -2.68; Mo 1.46 -2.18 1.40; Mo -0.49 -0.46 3.12; Mo 1.93 2.55 0.17; Mo -1.81 1.66 -2.14; Mo 1.77 -0.78 -2.67; Mo 1.22 1.96 2.49; Mo -1.95 -2.64 -0.93; Mo -1.50 1.96 2.49; Mo 2.23 -0.45 3.10; Mo -3.54 2.53 0.17; Mo 3.51 -2.65 -0.94; Mo -3.21 -0.45 3.12; Mo 0.00 4.23 -1.56; Mo 3.65 1.67 -2.16; Mo -3.69 -0.79 -2.67; Mo -0.01 0.97 -4.59; Mo -0.03 -3.29 -3.38; Mo -4.00 -2.14 1.41; Mo 0.44 -3.00 3.74; Mo 4.19 -2.15 1.40; Mo 0.41 4.60 1.71; Mo 3.95 1.96 2.50; Mo 0.41 1.32 4.94; Mo 2.73 4.23 -1.55; Mo -2.74 4.23 -1.55; Mo -4.23 1.96 2.50; Mo 4.50 -0.79 -2.67; Mo -4.54 1.67 -2.16; Mo -2.29 -3.00 3.74; Mo -0.94 3.48 -3.99; Mo 2.72 0.97 -4.59; Mo -2.33 4.59 1.71; Mo 2.70 -3.29 -3.38; Mo 5.43 -0.02 -0.11; Mo -2.74 0.98 -4.59; Mo -2.76 -3.29 -3.38; Mo 0.87 -1.51 -5.19; Mo 1.79 3.47 -3.99; Mo -2.32 1.32 4.95; Mo -1.86 -1.51 -5.18; Mo -0.52 3.82 4.25; Mo 3.17 -2.99 3.74; Mo 3.12 4.59 1.71; Mo 1.32 -1.18 5.56; Mo -1.41 -1.18 5.56; Mo 4.97 -0.44 3.11; Mo 3.13 1.32 4.94; Mo 2.21 3.82 4.25; Mo -3.66 3.48 -3.99; Mo 3.60 -1.51 -5.19; Mo -3.25 3.82 4.25; Mo -6.25 2.53 0.17; Mo 6.24 -2.65 -0.93; Mo 4.05 -1.18 5.56; Mo -5.06 4.57 1.71; Mo -4.14 -1.18 5.56; Mo 0.86 2.76 -6.44; Mo -5.47 4.22 -1.55; Mo -4.59 -1.51 -5.19; Mo -0.95 0.26 -7.05; Mo -0.93 -4.03 -5.85; Mo -5.05 1.32 4.94; Mo 5.43 -3.29 -3.38; Mo -0.48 -3.69 6.17; Mo -5.47 0.97 -4.59; Mo -1.87 2.76 -6.44; Mo 1.78 0.26 -7.05; Mo 1.80 -4.03 -5.85; Mo -0.48 0.59 7.42; Mo 2.25 -3.68 6.17; Mo 1.31 3.10 6.75; Mo -1.42 3.10 6.76; Mo 5.89 -2.99 3.74; Mo 2.24 0.59 7.42; Mo -3.21 -3.69 6.17; Mo 3.59 2.76 -6.45; Mo -3.67 0.26 -7.05; Mo -0.03 -2.25 -7.66; Mo -3.21 0.59 7.42; Mo 0.40 -1.89 8.02; Mo -5.98 3.82 4.25; Mo -6.39 3.48 -3.99; Mo 4.51 0.26 -7.05; Mo -4.60 2.76 -6.45; Mo 4.53 -4.03 -5.85; Mo 2.70 -2.25 -7.66; Mo -2.76 -2.25 -7.66; Mo -4.15 3.10 6.76; Mo -2.33 -1.89 8.02; Mo 4.98 -3.68 6.17; Mo 3.13 -1.89 8.02; Mo 4.97 0.59 7.42; Mo -0.06 2.06 -8.88; Mo 2.66 2.06 -8.88; Mo -2.79 2.06 -8.88; Mo 0.85 -0.49 -9.49; Mo 0.42 2.38 9.23; Mo -0.92 4.52 -8.37; Mo 5.42 -2.25 -7.66; Mo 1.81 4.52 -8.37; Mo -1.87 -0.49 -9.49; Mo 1.32 -4.40 8.62; Mo -1.41 -4.40 8.62; Mo -2.31 2.38 9.23; Mo 1.35 -0.12 9.94; Mo -1.38 -0.12 9.94; Mo 3.15 2.38 9.23; Mo 5.85 -1.89 8.02; Mo -6.88 3.10 6.76; Mo 3.58 -0.49 -9.49; Mo 7.26 -4.03 -5.86; Mo -3.65 4.52 -8.37; Mo 4.05 -4.40 8.62; Mo -0.85 -2.90 -10.11; Mo -4.60 -0.49 -9.49; Mo -5.52 2.06 -8.88; Mo 1.88 -2.90 -10.11; Mo 4.08 -0.12 9.94; Mo -4.11 -0.12 9.94; Mo -0.52 -2.58 10.45; Mo -5.04 2.38 9.23; Mo 2.21 -2.58 10.45; Mo -3.58 -2.90 -10.11; Mo -3.25 -2.58 10.45; Mo -1.08 1.21 -11.20; Mo 1.64 1.21 -11.20; Mo -6.38 4.52 -8.37; Mo 4.61 -2.90 -10.11; Mo 0.88 3.75 -10.92; Mo -1.85 3.75 -10.92; Mo -0.39 1.74 11.67; Mo 6.78 -4.40 8.62; Mo 4.93 -2.58 10.45; Mo 1.31 4.15 11.06; Mo -3.81 1.21 -11.20; Mo -1.42 4.15 11.06; Mo 2.34 1.74 11.67; Mo 4.37 1.21 -11.20; Mo 3.61 3.75 -10.92; Mo -3.12 1.74 11.67; Mo -4.58 3.75 -10.92; Mo -4.15 4.15 11.06; Mo 0.42 -0.89 12.49; Mo -2.30 -0.89 12.49; Mo 3.15 -0.89 12.49; Mo 1.19 -3.43 -12.44; Mo -1.54 -3.43 -12.44; Mo -5.85 1.74 11.67; Mo 3.92 -3.43 -12.44; Mo -6.88 4.15 11.06; Mo 5.88 -0.89 12.49; Mo 6.65 -3.43 -12.44"}, "run_times": ["relaxations with the learned potential PET-MAD, which propose the guest's sites, 3 runs (128 to 160 atoms): 68 to 198 s each on 16 vCPUs (AMD EPYC, Intel Xeon).", "r²SCAN relaxation, 12 runs (128 to 160 atoms): 177 to 1,210 s each on 8 vCPUs (AMD EPYC, Intel Xeon).", "r²SCAN single point, with a search for lower electronic states, in the DFT code, 9 runs (128 to 160 atoms): 340 to 7,270 s each on 16 vCPUs (AMD EPYC, AMD EPYC 9R45, Intel Xeon, Intel Xeon 6975P-C).", "PBEsol stresses of the perfect crystal, for its lattice, in the DFT code (1 atoms): 5 s on 16 vCPUs (AMD EPYC).", "PBEsol single point, with a search for lower electronic states, in the DFT code, 3 runs (128 to 160 atoms): 20 to 32 s each on one H200.", "PBEsol single point, with a search for lower electronic states, in the DFT code (128 atoms): 144 s on 16 vCPUs (AMD EPYC).", "RPBE stresses of the perfect crystal, for its lattice, in the DFT code (1 atoms): 4 s on 16 vCPUs (AMD EPYC).", "RPBE single point, with a search for lower electronic states, in the DFT code, 3 runs (128 to 160 atoms): 21 to 28 s each on one H200.", "RPBE single point, with a search for lower electronic states, in the DFT code (128 atoms): 100 s on 16 vCPUs (AMD EPYC).", "PBEsol single point, with a search for lower electronic states, in the DFT code, 2 runs (160 atoms): 30 s each on one H100.", "RPBE single point, with a search for lower electronic states, in the DFT code, 2 runs (160 atoms): 24 to 31 s each on one H100.", "r²SCAN relaxation (160 atoms): 354 s on 16 vCPUs (AMD EPYC).", "r²SCAN relaxation, 5 runs (160 atoms): 18 to 25 s each on one H100.", "r²SCAN single point, with a search for lower electronic states, in the DFT code (160 atoms): 69 s on one H200.", "r²SCAN single point, with a search for lower electronic states, in the DFT code, 2 runs (160 atoms): 74 to 83 s each on one H100."]}